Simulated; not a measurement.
{"series": "Ordered monolayers: R = octyl; Ge–H* + R–CH=CH₂ → Ge–CH₂CH₂R*", "what_changes": "the face", "about": "These values are gathered from the members' own records, and the series may have further members that aren't given here. A pair of members is compared in the methods that have both. The methods disagree on it if two put it in opposite orders, each by more than any stated margin, and it's otherwise too close to tell if one is within that margin. Signs are counted likewise. A percentage is null where the mean size is within the margin. Agreement between methods doesn't show that they're right.", "quantities": [{"quantity": "the energy of the equation, per molecule, in eV", "methods_and_checks": ["Plane-wave PAW DFT in VASP 6.6.1, at 0 K with no vibrations. rev-vdW-DF2 relaxed the structures, and r²SCAN+rVV10, optB88-vdW and BEEF-vdW are single points on those. Each member's value is that of its density nearest to close packing, of up to three, leaving out any so crowded that a sparser layer is over 0.1 eV lower per molecule and lower even per area, and if possible any with an unbound molecule. Its note gives that density, which also moves its values. These calculations missed our marks against measured monolayers, as their changes of work function are off by 69 to 87%, mostly too negative, and their energies are unchecked. A second, harder search of 55 random layers found a packing over 0.1 eV lower for 3 of them, by up to 0.3 eV (16%). It moved their changes of work function, which depend strongly on the packing, by about 0.14 eV (12%) on average, and by up to 1.6 eV."], "members": [{"member": "Ge(100)-(2×1), with one H on each dimer atom", "note": "At 3.13 molecules per nm².", "rev-vdW-DF2": -1.97, "r²SCAN+rVV10": -2.09, "optB88-vdW": -2.26, "BEEF-vdW": -1.62}, {"member": "Ge(111), with one H on each top Ge atom", "note": "At 3.61 molecules per nm².", "rev-vdW-DF2": -1.92, "r²SCAN+rVV10": -2.04, "optB88-vdW": -2.22, "BEEF-vdW": -1.58}], "agreement": {"margin": 0.1, "all methods": {"on_each_member's_sign": {"agree": 2, "disagree": 0}, "on_each_pair's_order": {"agree": 0, "disagree": 0, "too_close_to_tell": 1}}, "r²SCAN+rVV10 against rev-vdW-DF2": {"on_each_member's_sign": {"agree": 2, "disagree": 0}, "on_each_pair's_order": {"agree": 0, "disagree": 0, "too_close_to_tell": 1}, "mean_difference": -0.12, "mean_absolute_difference_as_percent_of_the_mean_size": 6.2, "mean_absolute_difference_in_changes_between_members_as_percent_of_their_mean_size": null}, "optB88-vdW against rev-vdW-DF2": {"on_each_member's_sign": {"agree": 2, "disagree": 0}, "on_each_pair's_order": {"agree": 0, "disagree": 0, "too_close_to_tell": 1}, "mean_difference": -0.295, "mean_absolute_difference_as_percent_of_the_mean_size": 15.2, "mean_absolute_difference_in_changes_between_members_as_percent_of_their_mean_size": null}, "BEEF-vdW against rev-vdW-DF2": {"on_each_member's_sign": {"agree": 2, "disagree": 0}, "on_each_pair's_order": {"agree": 0, "disagree": 0, "too_close_to_tell": 1}, "mean_difference": 0.345, "mean_absolute_difference_as_percent_of_the_mean_size": 17.7, "mean_absolute_difference_in_changes_between_members_as_percent_of_their_mean_size": null}}}, {"quantity": "the change of work function, in eV", "methods_and_checks": ["Plane-wave PAW DFT in VASP 6.6.1, at 0 K with no vibrations. rev-vdW-DF2 relaxed the structures, and r²SCAN+rVV10, optB88-vdW and BEEF-vdW are single points on those. Each member's value is that of its density nearest to close packing, of up to three, leaving out any so crowded that a sparser layer is over 0.1 eV lower per molecule and lower even per area, and if possible any with an unbound molecule. Its note gives that density, which also moves its values. These calculations missed our marks against measured monolayers, as their changes of work function are off by 69 to 87%, mostly too negative, and their energies are unchecked. A second, harder search of 55 random layers found a packing over 0.1 eV lower for 3 of them, by up to 0.3 eV (16%). It moved their changes of work function, which depend strongly on the packing, by about 0.14 eV (12%) on average, and by up to 1.6 eV."], "members": [{"member": "Ge(100)-(2×1), with one H on each dimer atom", "note": "At 3.13 molecules per nm².", "rev-vdW-DF2": -0.67, "r²SCAN+rVV10": -0.67, "optB88-vdW": -0.68, "BEEF-vdW": -0.69}, {"member": "Ge(111), with one H on each top Ge atom", "note": "At 3.61 molecules per nm².", "rev-vdW-DF2": -0.71, "r²SCAN+rVV10": -0.71, "optB88-vdW": -0.72, "BEEF-vdW": -0.72}], "agreement": {"margin": 0.3, "all methods": {"on_each_member's_sign": {"agree": 2, "disagree": 0}, "on_each_pair's_order": {"agree": 0, "disagree": 0, "too_close_to_tell": 1}}, "r²SCAN+rVV10 against rev-vdW-DF2": {"on_each_member's_sign": {"agree": 2, "disagree": 0}, "on_each_pair's_order": {"agree": 0, "disagree": 0, "too_close_to_tell": 1}, "mean_difference": 0.0, "mean_absolute_difference_as_percent_of_the_mean_size": 0.0, "mean_absolute_difference_in_changes_between_members_as_percent_of_their_mean_size": null}, "optB88-vdW against rev-vdW-DF2": {"on_each_member's_sign": {"agree": 2, "disagree": 0}, "on_each_pair's_order": {"agree": 0, "disagree": 0, "too_close_to_tell": 1}, "mean_difference": -0.01, "mean_absolute_difference_as_percent_of_the_mean_size": 1.4, "mean_absolute_difference_in_changes_between_members_as_percent_of_their_mean_size": null}, "BEEF-vdW against rev-vdW-DF2": {"on_each_member's_sign": {"agree": 2, "disagree": 0}, "on_each_pair's_order": {"agree": 0, "disagree": 0, "too_close_to_tell": 1}, "mean_difference": -0.015, "mean_absolute_difference_as_percent_of_the_mean_size": 2.2, "mean_absolute_difference_in_changes_between_members_as_percent_of_their_mean_size": null}}}]}